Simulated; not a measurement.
{"property": "how strain changes a point defect's energies", "host": "zinc-blende ZnTe", "formula": "ZnTe", "defect": "a vacancy of Zn", "symbol": "v_Zn", "method": "Plane-wave PAW DFT, in a supercell of 256 sites with one k-point away from Γ, Gaussian smearing of 0.01 eV and no symmetry, at 0 K and without vibrations, dispersion or spin–orbit coupling. Each charge starts from its own lowest site, structure and spin, which a search of many sites, rebonded shapes and random moves had found in r²SCAN and HSE06, without strain and with an older build. Other low shapes or spins were tried again here, and any that came lower was taken. HSE06 relaxed the atoms to 0.005 eV/Å without strain, and to 0.01 at each strain of the series. DD-r²SCAN, r²SCAN and HSEsol each moved the atoms again, without strain. Each method has its own lattice and elastic constants, and its cutoff's middle is 390 eV in HSE06, 450 eV in DD-r²SCAN, 450 eV in r²SCAN and 570 eV in HSEsol. DD-r²SCAN is a dielectric-dependent global hybrid on r²SCAN, whose 12.7% of exact exchange is the inverse of r²SCAN's optical permittivity. G₀W₀ gives only the slope of the host's gap, on r²SCAN's orbitals and lattice and among 6×6×6 k-points. Each relaxed cell was searched for lower electronic states, with an open shell's net spin held. A strained one starts from the unstrained structure and magnetic order, so another form may come lower under strain. Dipoles come from the stress less the perfect supercell's, averaged over the defect's own symmetry. Charged formation energies have Kumagai and Oba's correction, with r²SCAN's static permittivity and its slope in the strain. Their dipoles take the band edge's own slope, in place of the program's estimated offset.", "known_error": "Against measurements, and as a share of their mean size, HSE06 missed the volumes of 12 dopants in Si, Ge, GaAs and diamond by 20% on average, the pressure shifts of 16 levels in Si, Ge, GaAs and InP by 19%, and the traceless dipoles of 6 defects in Si and diamond by 26%, with every clear sign right. Most of those levels' shifts are largely the band's own. No other host was checked, and so no oxide or nitride.", "definitions": "Strain and stress are positive in tension. The conventional cell's a lies along x and its b in the plane of x and y, and tensors are listed as xx, yy, zz, yz, xz and xy. The elastic dipole is minus the formation energy's slope in the strain, with the atoms' chemical potentials fixed. The relaxation volume is that energy's slope in the pressure, where 1 Å³ is 6.24 meV/GPa. It's the crystal's change of volume at a fixed number of sites. An atom's listed neighbours are only its nearest, and may leave out bonds that are over about a tenth longer. So these volumes and the series leave out the new site that a vacancy's atom may take elsewhere, which its formation volume and enthalpy would include. A charged defect's values depend on where its electrons go, and have the Fermi level tied to the valence band's top unless they name the conduction band. Where a strain splits either edge, dipoles and slopes take its mean, while the series takes the highest valence state and the lowest conduction one. Under biaxial strain the crystal is a film on the named plane with a free face, and under uniaxial stress a bar along the named direction with free sides, both by linear elasticity. Slopes are for the printed orientation under each equivalent plane or direction. The series takes at each sign the one that lowers the energy most, as if the defect could turn. Each charge is oriented and turned by itself, so the difference of two charges' printed slopes needn't be a level's.", "notes": ["At the charge 0: Another spin lay close in the search, so the spin is uncertain.", "r²SCAN has no value for the charge -1, since its spin was shared out differently."], "host_crystal": {"space_group": "F-43m", "a_b_c_Å": {"HSE06": [6.146, 6.146, 6.146], "DD-r²SCAN": [6.111, 6.111, 6.111], "r²SCAN": [6.114, 6.114, 6.114], "HSEsol": [6.07, 6.07, 6.07]}, "volume_per_atom_Å3": {"HSE06": 29.02, "DD-r²SCAN": 28.53, "r²SCAN": 28.57, "HSEsol": 27.95}, "bulk_modulus_GPa": {"HSE06": 48, "DD-r²SCAN": 51, "r²SCAN": 50, "HSEsol": 53}, "elastic_constants_in_HSE06_GPa": {"C11": 69, "C12": 37, "C44": 32}, "band_gap_eV": {"HSE06": 2.16, "DD-r²SCAN": 2.5, "r²SCAN": 1.8, "HSEsol": 2.23}, "gap_under_pressure_meV_per_GPa": {"HSE06": 109.3, "DD-r²SCAN": 105.4, "r²SCAN": 101.0, "HSEsol": 101.3, "G₀W₀": 112.7}, "dipole_to_add_per_unit_charge_for_the_conduction_band_in_HSE06_eV": [5.2, 5.2, 5.2, 0.0, 0.0, 0.0]}, "states": [{"charge": 0, "net_spin_μB": 0, "structure_in_HSE06": {"point_group_within_0.04_Å": "mm2", "in_words": "A site of Zn, which in the perfect crystal has 4 neighbours at a mean 2.66 Å, is empty, with 2 Te at 2.15 Å and 2 Te at 2.53 Å from its middle. The host's other largest moves are Te by 0.78 Å, Te by 0.78 Å, Zn by 0.57 Å and Zn by 0.56 Å.", "nearest_atoms_Å": ["Te -0.99 -1.63 -0.99", "Te 0.99 -1.63 0.99", "Te 1.45 1.48 -1.45", "Te -1.45 1.48 1.45", "Zn 3.37 0.38 3.37", "Zn -3.37 0.38 -3.37"]}, "elastic_dipole_eV": {"HSE06": [-1.2, 3.3, -1.2, 0.0, -2.5, 0.0], "DD-r²SCAN": [-1.5, 3.2, -1.5, 0.0, -3.0, 0.0], "r²SCAN": [-1.9, 2.8, -1.9, 0.0, -3.1, 0.0], "HSEsol": [-2.3, 2.1, -2.3, 0.0, -2.9, 0.0]}, "relaxation_volume_Å3": {"HSE06": 1.1, "DD-r²SCAN": 0.1, "r²SCAN": -0.9, "HSEsol": -2.7}, "slopes_of_the_formation_energy": {"meV_per_%_of_biaxial_strain": {"(0 0 1), (1 0 0)": {"HSE06": -34, "DD-r²SCAN": -33, "r²SCAN": -30, "HSEsol": -23}, "(0 1 0)": {"HSE06": 58, "DD-r²SCAN": 66, "r²SCAN": 68, "HSEsol": 70}}, "meV_per_%_of_strain_under_uniaxial_stress": {"[1 1 0], [1 -1 0], [0 1 1], [0 1 -1]": {"HSE06": -16, "DD-r²SCAN": -17, "r²SCAN": -15, "HSEsol": -11}, "[1 0 -1]": {"HSE06": 3, "DD-r²SCAN": 2, "r²SCAN": 2, "HSEsol": 5}, "[1 0 1]": {"HSE06": 54, "DD-r²SCAN": 63, "r²SCAN": 65, "HSEsol": 64}}}}, {"charge": -1, "net_spin_μB": 1, "structure_in_HSE06": {"point_group_within_0.04_Å": "3m", "in_words": "A site of Zn, which in the perfect crystal has 4 neighbours at a mean 2.66 Å, is empty, with 3 Te at 2.48 Å and 1 Te at 2.66 Å from its middle. The largest moments, in μB, are 0.48 on Te.", "nearest_atoms_Å": ["Te 1.47 1.41 -1.41", "Te -1.41 -1.47 -1.41", "Te -1.41 1.41 1.47", "Te 1.54 -1.54 1.54"]}, "elastic_dipole_eV": {"HSE06": [-4.8, -4.8, -4.8, 1.6, -1.6, 1.6], "DD-r²SCAN": [-5.0, -5.0, -5.0, 1.7, -1.7, 1.7], "HSEsol": [-6.4, -6.4, -6.4, 1.9, -1.9, 1.9]}, "relaxation_volume_Å3": {"HSE06": -16.1, "DD-r²SCAN": -15.9, "HSEsol": -19.7}, "relaxation_volume_with_the_Fermi_level_at_the_conduction_band_Å3": {"HSE06": -33.6, "DD-r²SCAN": -32.8, "HSEsol": -35.9}, "slopes_of_the_formation_energy": {"meV_per_%_of_biaxial_strain": {"(0 0 1), (0 1 0), (1 0 0)": {"HSE06": 44, "DD-r²SCAN": 46, "HSEsol": 58}}, "meV_per_%_of_strain_under_uniaxial_stress": {"[1 1 0], [1 0 -1], [0 1 1]": {"HSE06": 5, "DD-r²SCAN": 5, "HSEsol": 9}, "[1 -1 0], [0 1 -1], [1 0 1]": {"HSE06": 38, "DD-r²SCAN": 40, "HSEsol": 47}}}}, {"charge": -2, "net_spin_μB": 0, "structure_in_HSE06": {"point_group_within_0.04_Å": "-43m", "in_words": "A site of Zn, which in the perfect crystal has 4 neighbours at a mean 2.66 Å, is empty, with 4 Te at 2.49 to 2.50 Å from its middle.", "nearest_atoms_Å": ["Te 1.44 1.44 -1.44", "Te 1.44 -1.44 1.44", "Te -1.44 -1.44 -1.44", "Te -1.44 1.44 1.44"]}, "elastic_dipole_eV": {"HSE06": [-5.0, -5.0, -5.0, 0.0, 0.0, 0.0], "DD-r²SCAN": [-5.2, -5.2, -5.2, 0.0, 0.0, 0.0], "r²SCAN": [-5.3, -5.3, -5.3, 0.0, 0.0, 0.0], "HSEsol": [-6.4, -6.4, -6.4, 0.0, 0.0, 0.0]}, "relaxation_volume_Å3": {"HSE06": -16.9, "DD-r²SCAN": -16.5, "r²SCAN": -17.2, "HSEsol": -19.4}, "relaxation_volume_with_the_Fermi_level_at_the_conduction_band_Å3": {"HSE06": -51.9, "DD-r²SCAN": -50.3, "r²SCAN": -49.5, "HSEsol": -51.8}, "slopes_of_the_formation_energy": {"meV_per_%_of_biaxial_strain": {"(0 0 1), (0 1 0), (1 0 0)": {"HSE06": 46, "DD-r²SCAN": 48, "r²SCAN": 49, "HSEsol": 57}}, "meV_per_%_of_strain_under_uniaxial_stress": {"[1 1 0], [1 -1 0], [1 0 -1], [0 1 1], [0 1 -1], [1 0 1]": {"HSE06": 23, "DD-r²SCAN": 24, "r²SCAN": 24, "HSEsol": 28}}}}], "levels": [{"transition": "(0/-1)", "above_the_valence_band_eV": {"HSE06": 0.38, "DD-r²SCAN": 0.24, "HSEsol": 0.21}, "growth_of_its_distance_from_the_valence_band_meV_per_GPa": {"HSE06": -107, "DD-r²SCAN": -100, "HSEsol": -106}, "growth_of_its_distance_from_the_conduction_band_meV_per_GPa": {"HSE06": 216, "DD-r²SCAN": 205, "HSEsol": 207}}, {"transition": "(-1/-2)", "above_the_valence_band_eV": {"HSE06": 0.46, "DD-r²SCAN": 0.54, "HSEsol": 0.42}, "growth_of_its_distance_from_the_valence_band_meV_per_GPa": {"HSE06": -5, "DD-r²SCAN": -4, "HSEsol": 2}, "growth_of_its_distance_from_the_conduction_band_meV_per_GPa": {"HSE06": 114, "DD-r²SCAN": 110, "HSEsol": 100}}], "agreement_of_the_methods": "Each of the defect's volumes and slopes has 3 to 4 methods. Of the 18 that aren't close to zero, they differ on the sign of 2 (the volume of the charge 0 and the shift of (-1/-2) from the valence band), and their range is a median 18% of the largest size. They differ on the order of the charges' volumes.", "series_in_HSE06": {"hydrostatic_pressure": {"volume_change_%": [-1.5, 0.0, 1.5], "pressure_GPa": [0.74, 0.0, -0.69], "band_gap_eV": [2.234, 2.156, 2.078], "charge_0": {"change_in_formation_energy_meV": [-3, 0, -12], "mean_distance_from_an_empty_site_of_Zn_to_its_neighbours_Å": [2.308, 2.339, 2.371]}, "charge_-1": {"change_in_formation_energy_meV": [-81, 0, 62], "mean_distance_from_an_empty_site_of_Zn_to_its_neighbours_Å": [2.471, 2.522, 2.576]}, "charge_-2": {"change_in_formation_energy_meV": [-84, 0, 69], "mean_distance_from_an_empty_site_of_Zn_to_its_neighbours_Å": [2.454, 2.494, 2.533]}, "(0/-1)_above_the_valence_band_eV": [0.301, 0.379, 0.453], "(-1/-2)_above_the_valence_band_eV": [0.453, 0.456, 0.462]}, "biaxial_strain_on_(0 0 1)_unless_another_is_named": {"strain_%": [-2.0, -1.0, 0.0, 1.0, 2.0], "stress_GPa": [-1.41, -0.68, 0.0, 0.64, 1.24], "volume_change_per_unit_strain": 0.93, "band_gap_eV": [2.187, 2.174, 2.156, 2.055, 1.957], "rise_of_the_valence_top_beyond_its_mean_slope_meV": [60, 29, 0, 51, 98], "what_spin–orbit_coupling_would_add_to_that_rise_meV": [3, 2, 0, -24, -44], "charge_0": {"plane": ["(0 1 0)", "(0 1 0)", null, "(0 0 1)", "(0 0 1)"], "change_in_formation_energy_meV": [-151, -67, 0, -40, -92], "mean_distance_from_an_empty_site_of_Zn_to_its_neighbours_Å": [2.322, 2.33, 2.339, 2.365, 2.392]}, "charge_-1": {"change_in_formation_energy_meV": [-229, -96, 0, -20, -54], "mean_distance_from_an_empty_site_of_Zn_to_its_neighbours_Å": [2.449, 2.474, 2.522, 2.548, 2.572]}, "charge_-2": {"change_in_formation_energy_meV": [-236, -110, 0, -60, -123], "mean_distance_from_an_empty_site_of_Zn_to_its_neighbours_Å": [2.448, 2.469, 2.494, 2.521, 2.546]}, "(0/-1)_above_the_valence_band_eV": [0.301, 0.35, 0.379, 0.399, 0.417], "(-1/-2)_above_the_valence_band_eV": [0.449, 0.442, 0.456, 0.415, 0.387], "notes": ["At +2%, the two levels of the charge -1 are in reverse order, so it isn't stable at any Fermi level there."]}, "uniaxial_stress_along_[1 1 0]_unless_another_is_named": {"strain_%": [-1.0, 0.0, 1.0], "stress_GPa": [-0.66, 0.0, 0.64], "volume_change_per_unit_strain": 0.46, "band_gap_eV": [2.129, 2.156, 2.106], "rise_of_the_valence_top_beyond_its_mean_slope_meV": [48, 0, 25], "what_spin–orbit_coupling_would_add_to_that_rise_meV": [-22, 0, -2], "charge_0": {"direction": ["[1 0 1]", null, "[1 1 0]"], "change_in_formation_energy_meV": [-60, 0, -20], "mean_distance_from_an_empty_site_of_Zn_to_its_neighbours_Å": [2.342, 2.339, 2.352]}, "charge_-1": {"direction": ["[1 -1 0]", null, "[1 1 0]"], "change_in_formation_energy_meV": [-104, 0, -21], "mean_distance_from_an_empty_site_of_Zn_to_its_neighbours_Å": [2.486, 2.522, 2.535]}, "charge_-2": {"change_in_formation_energy_meV": [-122, 0, -29], "mean_distance_from_an_empty_site_of_Zn_to_its_neighbours_Å": [2.481, 2.494, 2.507]}, "(0/-1)_above_the_valence_band_eV": [0.335, 0.379, 0.378], "(-1/-2)_above_the_valence_band_eV": [0.438, 0.456, 0.448]}}, "run_times": ["r²SCAN relaxation and search for lower states of the perfect supercell, in the DFT code (256 atoms): 494 s on 32 vCPUs (AMD EPYC).", "r²SCAN relaxation, in the DFT code, 5 runs (255 atoms): 287 to 1,135 s each on 32 vCPUs (AMD EPYC 9755, Intel Xeon 6975P-C).", "HSE06 relaxation and search for lower states of the perfect supercell, in the DFT code (256 atoms): 110 s on one H100.", "HSE06 relaxation, in the DFT code, 3 runs (255 atoms): 28 to 110 s each on one H100.", "HSE06 relaxation and search for lower states, in the DFT code, 3 runs (255 atoms): 122 to 134 s each on one H100.", "HSE06 relaxations and searches for lower states under strain of the perfect supercell, in the DFT code, 6 runs (256 atoms): 214 to 430 s each on one H100.", "HSE06 relaxations and searches for lower states under strain, in the DFT code, 3 runs (255 atoms): 929 to 1,096 s each on one H100.", "DD-r²SCAN relaxation and search for lower states of the perfect supercell, in the DFT code (256 atoms): 155 s on one H100.", "DD-r²SCAN relaxation and search for lower states, in the DFT code, 3 runs (255 atoms): 161 to 182 s each on one H100.", "r²SCAN relaxation and search for lower states, in the DFT code, 3 runs (255 atoms): 723 to 3,879 s each on 32 vCPUs (AMD EPYC 9755, Intel Xeon 6975P-C).", "HSEsol relaxation and search for lower states of the perfect supercell, in the DFT code (256 atoms): 212 s on one H100.", "HSEsol relaxation and search for lower states, in the DFT code, 3 runs (255 atoms): 217 to 230 s each on one H100."]}